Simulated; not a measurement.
{"series": "Thermal ALD on Cu(111) from Cu(acac)2", "what_changes": "the co-reactant", "about": "These values are gathered from the members' own records, and the series may have further members that aren't given here. A pair of members is compared in the methods that have both. The methods disagree on it if two put it in opposite orders, each by more than any stated margin, and it's otherwise too close to tell if one is within that margin. Signs are counted likewise. A percentage is null where the mean size is within the margin. Agreement between methods doesn't show that they're right.", "quantities": [{"quantity": "the lowest temperature at which the film grows, limited or not, in K", "methods_and_checks": ["Our own mean-field simulations of thermal ALD on one face of the film, every 25 °C from 50 to 650 °C, with rate constants from plane-wave DFT: rev-vdW-DF2's structures and vibrations, and each functional's single points. Doses are 10 Pa of the precursor for 2 s and 100 Pa of each co-reactant for 10 s. optB88-vdW is close kin to rev-vdW-DF2, and RPBE has no dispersion, which can give a molecule a false barrier to landing. The model has only the film's own surface and buries free carbon only where a quantity says so, so it can miss the decomposition that ends a real window. It assumes that by-products never return, so that an uphill cycle can run, that a dose of Si or B limits itself, and that just one layer of a compound film can react in a cycle, and mixes freely. It also assumes that H and a co-reactant's own species don't crowd the precursor's, though in DFT's layers they do. Many windows rest on that, so a note gives rev-vdW-DF2's value with shared crowding where it differs. Each cycle has its own list of steps, whose choice can change a carbon-bearing precursor's growth hundreds of times, and decide whether there is any. A full layer can jam, since a step's products need their whole size in it, which can give a false lack of growth. Growth can be very sensitive to those sizes: making one residue 7% smaller cut one cycle's a hundredfold, and giving fragments that differ only in H their own sizes, in place of one, moved some onsets by over 200 K, in several functionals alike. Growth counts as the film's where it's near its composition, the precursor doesn't go on depositing with its residues, and no one foreign solid stays favoured, with over one atom a nm² of its foreign elements on the face, through all the doses (in unlimited growth, the precursor's) of the last cycle, or of most of the last ones where they swing. One usually is after some dose, so a real film may be impure. Growth doesn't count as self-limited where a longer dose of the precursor, or of a co-reactant with Al or Zn, was found to raise the deposit steeply, to several layers. All four functionals put every checked deposition from a halide, a carbonyl or RuO4 too far uphill, by about half of its enthalpy's mean size, so a lack of growth, or etching, may be false even where they agree. This model missed our pass mark against published processes (70% of each outcome right, and temperatures within 50 K, better than guessing their median and 75% in order). So did an earlier version, whose cases guided its changes. It ran at its own doses, on flat faces, and is fitted to no case, but wasn't built blind to any. Growth counted, self-limited or not, at any temperature that the paper tried, unless one foreign solid stayed favoured. The figures are rev-vdW-DF2's. Its new cases are too few for a pass. Of 6 processes that grew the metal, it grew it in 3, but all of those are just old cases with one more dose. In 6 that grew an oxide or a nitride, it grew no metal, but nothing else either. For 7 precursors, its temperatures of decomposition were a mean 219 K from the published ones (42% of the absolute temperature; +162 K with its sign), or 120 K (23%; +40 K) if their carbon can become graphite, against 85 K for guessing their median. Many of the published ones are only upper bounds, and one is disputed. On the old cases, which are no test of the changes, it grew the metal in 19 of the 24 that did (RPBE in 4, and rev-vdW-DF2 in 2 if every adsorbate crowds every other), and wrongly in 3 of the 11 that didn't. It was off by 78 K (16%; +58 K) in 18 lowest reported temperatures of growth, against 47 K for guessing, and by 267 K (50%; +255 K) in 8 of decomposition, or 126 K (24%; +37 K) with graphite, against 86 K. Temperatures outside 50 to 650 °C count as those ends, and without graphite 9 of the 15 precursors didn't decompose below 650 °C. Most of the processes that grew the metal burn the ligands of Ru, Rh or Ir, and none confirms the model's growth from a chloride, or of a silicide or an aluminide. The model also missed our pass mark on published processes for Co, Cu, Ni, Pt, W and four nitrides, with no silicide or aluminide among them. They were listed beforehand, but the model was then changed after runs on closely related cycles, and a few weren't calculated. In rev-vdW-DF2 it grew the metal in 13 of 15 that did (7 if every adsorbate crowds every other, and 4 in RPBE), though two of those were only a Cu precursor's own decomposition. The count stayed at 13 until more of nitrogen's steps were added, which made it 14, but that came after these results had been seen, so the gain is no test. It grew the metal in just 2 of 12 more that had been set aside as poorer tests. It grew a conducting nitride in 2 of 10 that did, and only from 450 °C. Of 28 that gave an oxide, another nitride or nothing, it wrongly grew the conductor in 11 (4 with that crowding), and nothing in 14. With O₂ or O₃ as the only co-reactant, all 12 processes of Co, Cu, Ni and W really gave oxides, but it gave the metal in 7. It was off by a mean 122 K (23% of the absolute temperature; +89 K with its sign) in 11 lowest reported temperatures of growth, most of all on the nitrides, against 79 K for guessing their median. In 11 temperatures of decomposition, many only bounds and none on Cu or Ni, it was off by 264 K (51%; +264 K), or 135 K (26%; +84 K) with graphite, against 66 K. Those figures count as 650 °C the 2 that didn't grow below that, and the 7 that didn't decompose (1 with graphite)."], "members": [{"member": "(CH3)2NNH2", "note": "None up to 923 K in RPBE. With shared crowding, 598 K. The cycles already deposit from 398 K in rev-vdW-DF2 (solid Cu3N), 598 K in r²SCAN+rVV10 (solid C) and 373 K in optB88-vdW (solid Cu3N), and only the favouring of that solid keeps this from counting. How much of it would form wasn't calculated. At 325 °C rev-vdW-DF2 favours solid C after (CH3)2NNH2, by 0.78 eV an atom. The model keeps such atoms on top, for another dose to remove, so a real film may be less pure, or that solid. As the precursor lands, a ligand already lets go of much of its hold on the metal, so its binding includes that, and its first barriers aren't those of the whole molecule. Whether a search finds such a form is partly chance, and can make similar precursors' binding differ by over 2 eV. The precursor's carbon has no sink in the model's main runs, so any that stays shuts the face, and limits the growth by assumption. A lack of deposition by the precursor alone, or a window's upper end, is therefore no sign that it's stable. In the other limit, if its carbon can also become graphite with no barrier, which may be too easy, the precursor alone first goes on depositing at 450 °C in rev-vdW-DF2. Only bare C atoms and chains become graphite, so any other fragments can jam the face, and delay that by over 100 K. At 325 °C in r²SCAN+rVV10; 275 °C in optB88-vdW the cycles don't settle, but swing, and their mean is given. Such swings need the model's uniform layer, and may not be real. Near or below the simulated amounts of NH* and N*, DFT's layers rebuild the face or react, so their saturation is unsure, and a real face may go on reacting.", "rev-vdW-DF2": 573.0, "r²SCAN+rVV10": 898.0, "optB88-vdW": 623.0}, {"member": "(CH3)3CNH2", "note": "None up to 923 K in rev-vdW-DF2, r²SCAN+rVV10, optB88-vdW and RPBE. The cycles already deposit from 923 K in rev-vdW-DF2 (solid C), and only the favouring of that solid keeps this from counting. How much of it would form wasn't calculated. As the precursor lands, a ligand already lets go of much of its hold on the metal, so its binding includes that, and its first barriers aren't those of the whole molecule. Whether a search finds such a form is partly chance, and can make similar precursors' binding differ by over 2 eV. The precursor's carbon has no sink in the model's main runs, so any that stays shuts the face, and limits the growth by assumption. A lack of deposition by the precursor alone, or a window's upper end, is therefore no sign that it's stable. In the other limit, if its carbon can also become graphite with no barrier, which may be too easy, the precursor alone first goes on depositing at 450 °C in rev-vdW-DF2. Only bare C atoms and chains become graphite, so any other fragments can jam the face, and delay that by over 100 K."}, {"member": "Al(CH3)3", "note": "None up to 923 K in rev-vdW-DF2 and RPBE. The cycles already deposit from 498 K in rev-vdW-DF2 (solid C), and only the favouring of that solid keeps this from counting. How much of it would form wasn't calculated. As the precursor lands, a ligand already lets go of much of its hold on the metal, so its binding includes that, and its first barriers aren't those of the whole molecule. Whether a search finds such a form is partly chance, and can make similar precursors' binding differ by over 2 eV. The precursor's carbon has no sink in the model's main runs, so any that stays shuts the face, and limits the growth by assumption. A lack of deposition by the precursor alone, or a window's upper end, is therefore no sign that it's stable. In the other limit, if its carbon can also become graphite with no barrier, which may be too easy, the precursor alone first goes on depositing at 450 °C in rev-vdW-DF2. Only bare C atoms and chains become graphite, so any other fragments can jam the face, and delay that by over 100 K. At 250 to 275 and 350 °C in rev-vdW-DF2; 350 and 400 °C in optB88-vdW the cycles don't settle, but swing, and their mean is given. Such swings need the model's uniform layer, and may not be real.", "r²SCAN+rVV10": 398.0, "optB88-vdW": 348.0}, {"member": "AlH3(N(CH3)3)", "note": "None up to 923 K in rev-vdW-DF2, r²SCAN+rVV10, optB88-vdW and RPBE. As the precursor lands, a ligand already lets go of much of its hold on the metal, so its binding includes that, and its first barriers aren't those of the whole molecule. Whether a search finds such a form is partly chance, and can make similar precursors' binding differ by over 2 eV. The precursor's carbon has no sink in the model's main runs, so any that stays shuts the face, and limits the growth by assumption. A lack of deposition by the precursor alone, or a window's upper end, is therefore no sign that it's stable. In the other limit, if its carbon can also become graphite with no barrier, which may be too easy, the precursor alone first goes on depositing at 450 °C in rev-vdW-DF2. Only bare C atoms and chains become graphite, so any other fragments can jam the face, and delay that by over 100 K."}, {"member": "B2H6", "note": "None up to 923 K in RPBE. Perhaps lower in rev-vdW-DF2, r²SCAN+rVV10 and optB88-vdW. At 100 °C rev-vdW-DF2 favours solid B after B2H6, by 0.48 eV an atom. The model keeps such atoms on top, for another dose to remove, so a real film may be less pure, or that solid. As the precursor lands, a ligand already lets go of much of its hold on the metal, so its binding includes that, and its first barriers aren't those of the whole molecule. Whether a search finds such a form is partly chance, and can make similar precursors' binding differ by over 2 eV. The precursor's carbon has no sink in the model's main runs, so any that stays shuts the face, and limits the growth by assumption. A lack of deposition by the precursor alone, or a window's upper end, is therefore no sign that it's stable. In the other limit, if its carbon can also become graphite with no barrier, which may be too easy, the precursor alone first goes on depositing at 450 °C in rev-vdW-DF2. Only bare C atoms and chains become graphite, so any other fragments can jam the face, and delay that by over 100 K. ", "rev-vdW-DF2": 323.0, "r²SCAN+rVV10": 323.0, "optB88-vdW": 323.0}, {"member": "CH3CH(CH3)OH", "note": "None up to 923 K in RPBE. With shared crowding, 848 K. At 600 °C rev-vdW-DF2 favours solid C after Cu(acac)2, by 1.35 eV an atom. The model keeps such atoms on top, for another dose to remove, so a real film may be less pure, or that solid. As the precursor lands, a ligand already lets go of much of its hold on the metal, so its binding includes that, and its first barriers aren't those of the whole molecule. Whether a search finds such a form is partly chance, and can make similar precursors' binding differ by over 2 eV. The precursor's carbon has no sink in the model's main runs, so any that stays shuts the face, and limits the growth by assumption. A lack of deposition by the precursor alone, or a window's upper end, is therefore no sign that it's stable. In the other limit, if its carbon can also become graphite with no barrier, which may be too easy, the precursor alone first goes on depositing at 450 °C in rev-vdW-DF2. Only bare C atoms and chains become graphite, so any other fragments can jam the face, and delay that by over 100 K. Growth counts as self-limited at 650 °C in rev-vdW-DF2, though it's unlimited at a lower temperature. Only thresholds tell the two apart, so it may still rise in step with the dose. ", "rev-vdW-DF2": 873.0, "r²SCAN+rVV10": 498.0, "optB88-vdW": 823.0}, {"member": "CH3CH2I and then H2", "note": "None up to 923 K in RPBE. Perhaps lower in rev-vdW-DF2. With shared crowding, 623 K. At 275 °C rev-vdW-DF2 favours solid C after CH3CH2I, by 0.72 eV an atom. The model keeps such atoms on top, for another dose to remove, so a real film may be less pure, or that solid. As the precursor lands, a ligand already lets go of much of its hold on the metal, so its binding includes that, and its first barriers aren't those of the whole molecule. Whether a search finds such a form is partly chance, and can make similar precursors' binding differ by over 2 eV. The precursor's carbon has no sink in the model's main runs, so any that stays shuts the face, and limits the growth by assumption. A lack of deposition by the precursor alone, or a window's upper end, is therefore no sign that it's stable. In the other limit, if its carbon can also become graphite with no barrier, which may be too easy, the precursor alone first goes on depositing at 450 °C in rev-vdW-DF2. Only bare C atoms and chains become graphite, so any other fragments can jam the face, and delay that by over 100 K. Up to 400 °C the film is etched as CuI in only some functionals (375 to 400 °C in RPBE), so that may be their error. At 375 °C that gas's vapour pressure is about 1e-5 Pa in rev-vdW-DF2, 1e-8 Pa in r²SCAN+rVV10, 1e-5 Pa in optB88-vdW and 1e2 Pa in RPBE.", "rev-vdW-DF2": 323.0, "r²SCAN+rVV10": 373.0, "optB88-vdW": 398.0}, {"member": "CH3CH2OH", "note": "None up to 923 K in RPBE. Perhaps lower in rev-vdW-DF2, r²SCAN+rVV10 and optB88-vdW. At 475 to 525 °C in rev-vdW-DF2; 525 °C in optB88-vdW the deposit rises in step with the precursor's dose, though the precursor alone deposits almost nothing. That run has only the shared steps, and may crowd the precursor's own O, N or Si differently, so either result may be false. As the precursor lands, a ligand already lets go of much of its hold on the metal, so its binding includes that, and its first barriers aren't those of the whole molecule. Whether a search finds such a form is partly chance, and can make similar precursors' binding differ by over 2 eV. The precursor's carbon has no sink in the model's main runs, so any that stays shuts the face, and limits the growth by assumption. A lack of deposition by the precursor alone, or a window's upper end, is therefore no sign that it's stable. In the other limit, if its carbon can also become graphite with no barrier, which may be too easy, the precursor alone first goes on depositing at 450 °C in rev-vdW-DF2. Only bare C atoms and chains become graphite, so any other fragments can jam the face, and delay that by over 100 K. ", "rev-vdW-DF2": 323.0, "r²SCAN+rVV10": 323.0, "optB88-vdW": 323.0}, {"member": "H2", "note": "None up to 923 K in RPBE. Perhaps lower in rev-vdW-DF2. With shared crowding, 348 K. As the precursor lands, a ligand already lets go of much of its hold on the metal, so its binding includes that, and its first barriers aren't those of the whole molecule. Whether a search finds such a form is partly chance, and can make similar precursors' binding differ by over 2 eV. The precursor's carbon has no sink in the model's main runs, so any that stays shuts the face, and limits the growth by assumption. A lack of deposition by the precursor alone, or a window's upper end, is therefore no sign that it's stable. In the other limit, if its carbon can also become graphite with no barrier, which may be too easy, the precursor alone first goes on depositing at 450 °C in rev-vdW-DF2. Only bare C atoms and chains become graphite, so any other fragments can jam the face, and delay that by over 100 K. ", "rev-vdW-DF2": 323.0, "r²SCAN+rVV10": 373.0, "optB88-vdW": 398.0}, {"member": "H2O", "note": "None up to 923 K in RPBE. With shared crowding, 723 K. The cycles already deposit from 673 K in rev-vdW-DF2 (solid C), 648 K in r²SCAN+rVV10 (solid C) and 673 K in optB88-vdW (solid C), and only the favouring of that solid keeps this from counting. How much of it would form wasn't calculated. At 525 °C in rev-vdW-DF2; 525 °C in optB88-vdW the deposit rises in step with the precursor's dose, though the precursor alone deposits almost nothing. That run has only the shared steps, and may crowd the precursor's own O, N or Si differently, so either result may be false. As the precursor lands, a ligand already lets go of much of its hold on the metal, so its binding includes that, and its first barriers aren't those of the whole molecule. Whether a search finds such a form is partly chance, and can make similar precursors' binding differ by over 2 eV. The precursor's carbon has no sink in the model's main runs, so any that stays shuts the face, and limits the growth by assumption. A lack of deposition by the precursor alone, or a window's upper end, is therefore no sign that it's stable. In the other limit, if its carbon can also become graphite with no barrier, which may be too easy, the precursor alone first goes on depositing at 450 °C in rev-vdW-DF2. Only bare C atoms and chains become graphite, so any other fragments can jam the face, and delay that by over 100 K. Near or below the simulated amounts of O*, DFT's layers rebuild the face or react, so their saturation is unsure, and a real face may go on reacting.", "rev-vdW-DF2": 748.0, "r²SCAN+rVV10": 723.0, "optB88-vdW": 723.0}, {"member": "H2O2", "note": "None up to 923 K in RPBE. With shared crowding, none. The cycles already deposit from 373 K in rev-vdW-DF2 (solid C), 373 K in r²SCAN+rVV10 (solid C) and 373 K in optB88-vdW (solid C), and only the favouring of that solid keeps this from counting. How much of it would form wasn't calculated. At 250 °C rev-vdW-DF2 favours solid C after Cu(acac)2, by 1.55 eV an atom; and CuO after H2O2, by 0.22 eV an atom. The model keeps such atoms on top, for another dose to remove, so a real film may be less pure, or that solid. At 275 to 325 °C in rev-vdW-DF2; 300 to 350 °C in r²SCAN+rVV10; 325 to 350 °C in optB88-vdW the deposit rises in step with the precursor's dose, though the precursor alone deposits almost nothing. That run has only the shared steps, and may crowd the precursor's own O, N or Si differently, so either result may be false. As the precursor lands, a ligand already lets go of much of its hold on the metal, so its binding includes that, and its first barriers aren't those of the whole molecule. Whether a search finds such a form is partly chance, and can make similar precursors' binding differ by over 2 eV. The precursor's carbon has no sink in the model's main runs, so any that stays shuts the face, and limits the growth by assumption. A lack of deposition by the precursor alone, or a window's upper end, is therefore no sign that it's stable. In the other limit, if its carbon can also become graphite with no barrier, which may be too easy, the precursor alone first goes on depositing at 450 °C in rev-vdW-DF2. Only bare C atoms and chains become graphite, so any other fragments can jam the face, and delay that by over 100 K. Near or below the simulated amounts of O*, DFT's layers rebuild the face or react, so their saturation is unsure, and a real face may go on reacting.", "rev-vdW-DF2": 398.0, "r²SCAN+rVV10": 523.0, "optB88-vdW": 398.0}, {"member": "HCHO", "note": "None up to 923 K in RPBE. The cycles already deposit from 548 K in rev-vdW-DF2 (solid C), 523 K in r²SCAN+rVV10 (solid C) and 598 K in optB88-vdW (solid C), and only the favouring of that solid keeps this from counting. How much of it would form wasn't calculated. At 500 to 525 °C in rev-vdW-DF2; 525 °C in optB88-vdW the deposit rises in step with the precursor's dose, though the precursor alone deposits almost nothing. That run has only the shared steps, and may crowd the precursor's own O, N or Si differently, so either result may be false. As the precursor lands, a ligand already lets go of much of its hold on the metal, so its binding includes that, and its first barriers aren't those of the whole molecule. Whether a search finds such a form is partly chance, and can make similar precursors' binding differ by over 2 eV. The precursor's carbon has no sink in the model's main runs, so any that stays shuts the face, and limits the growth by assumption. A lack of deposition by the precursor alone, or a window's upper end, is therefore no sign that it's stable. In the other limit, if its carbon can also become graphite with no barrier, which may be too easy, the precursor alone first goes on depositing at 450 °C in rev-vdW-DF2. Only bare C atoms and chains become graphite, so any other fragments can jam the face, and delay that by over 100 K. At 425 °C in rev-vdW-DF2; 400 °C in r²SCAN+rVV10 the cycles don't settle, but swing, and their mean is given. Such swings need the model's uniform layer, and may not be real.", "rev-vdW-DF2": 698.0, "r²SCAN+rVV10": 598.0, "optB88-vdW": 723.0}, {"member": "HCOOH", "note": "None up to 923 K in RPBE. Perhaps lower in rev-vdW-DF2, r²SCAN+rVV10 and optB88-vdW. At 225 °C rev-vdW-DF2 favours solid C after Cu(acac)2, by 1.22 eV an atom. The model keeps such atoms on top, for another dose to remove, so a real film may be less pure, or that solid. At 525 °C in rev-vdW-DF2; 525 °C in optB88-vdW the deposit rises in step with the precursor's dose, though the precursor alone deposits almost nothing. That run has only the shared steps, and may crowd the precursor's own O, N or Si differently, so either result may be false. As the precursor lands, a ligand already lets go of much of its hold on the metal, so its binding includes that, and its first barriers aren't those of the whole molecule. Whether a search finds such a form is partly chance, and can make similar precursors' binding differ by over 2 eV. The precursor's carbon has no sink in the model's main runs, so any that stays shuts the face, and limits the growth by assumption. A lack of deposition by the precursor alone, or a window's upper end, is therefore no sign that it's stable. In the other limit, if its carbon can also become graphite with no barrier, which may be too easy, the precursor alone first goes on depositing at 450 °C in rev-vdW-DF2. Only bare C atoms and chains become graphite, so any other fragments can jam the face, and delay that by over 100 K. At 400 °C in r²SCAN+rVV10 the cycles don't settle, but swing, and their mean is given. Such swings need the model's uniform layer, and may not be real.", "rev-vdW-DF2": 323.0, "r²SCAN+rVV10": 323.0, "optB88-vdW": 323.0}, {"member": "HI and then H2", "note": "None up to 923 K in RPBE. Perhaps lower in rev-vdW-DF2. With shared crowding, 648 K. The cycles already deposit from 348 K in r²SCAN+rVV10 (solid CuI) and 348 K in optB88-vdW (solid CuI), and only the favouring of that solid keeps this from counting. How much of it would form wasn't calculated. As the precursor lands, a ligand already lets go of much of its hold on the metal, so its binding includes that, and its first barriers aren't those of the whole molecule. Whether a search finds such a form is partly chance, and can make similar precursors' binding differ by over 2 eV. The precursor's carbon has no sink in the model's main runs, so any that stays shuts the face, and limits the growth by assumption. A lack of deposition by the precursor alone, or a window's upper end, is therefore no sign that it's stable. In the other limit, if its carbon can also become graphite with no barrier, which may be too easy, the precursor alone first goes on depositing at 450 °C in rev-vdW-DF2. Only bare C atoms and chains become graphite, so any other fragments can jam the face, and delay that by over 100 K. Up to 400 °C the film is etched as CuI in only some functionals (250 to 400 °C in RPBE), so that may be their error. At 250 °C that gas's vapour pressure is about 1e-9 Pa in rev-vdW-DF2, 1e-13 Pa in r²SCAN+rVV10, 1e-9 Pa in optB88-vdW and 1e-1 Pa in RPBE.", "rev-vdW-DF2": 323.0, "r²SCAN+rVV10": 373.0, "optB88-vdW": 373.0}, {"member": "N2H4", "note": "None up to 923 K in RPBE. The cycles already deposit from 373 K in rev-vdW-DF2 (solid Cu3N), 623 K in r²SCAN+rVV10 (solid C) and 373 K in optB88-vdW (solid Cu3N), and only the favouring of that solid keeps this from counting. How much of it would form wasn't calculated. At 375 °C rev-vdW-DF2 favours solid C after Cu(acac)2, by 1.07 eV an atom. The model keeps such atoms on top, for another dose to remove, so a real film may be less pure, or that solid. As the precursor lands, a ligand already lets go of much of its hold on the metal, so its binding includes that, and its first barriers aren't those of the whole molecule. Whether a search finds such a form is partly chance, and can make similar precursors' binding differ by over 2 eV. The precursor's carbon has no sink in the model's main runs, so any that stays shuts the face, and limits the growth by assumption. A lack of deposition by the precursor alone, or a window's upper end, is therefore no sign that it's stable. In the other limit, if its carbon can also become graphite with no barrier, which may be too easy, the precursor alone first goes on depositing at 450 °C in rev-vdW-DF2. Only bare C atoms and chains become graphite, so any other fragments can jam the face, and delay that by over 100 K. Near or below the simulated amounts of N*, DFT's layers rebuild the face or react, so their saturation is unsure, and a real face may go on reacting.", "rev-vdW-DF2": 623.0, "r²SCAN+rVV10": 748.0, "optB88-vdW": 573.0}, {"member": "N2O", "note": "None up to 923 K in RPBE. The cycles already deposit from 373 K in rev-vdW-DF2 (solid C), 398 K in r²SCAN+rVV10 (solid C) and 348 K in optB88-vdW (solid C), and only the favouring of that solid keeps this from counting. How much of it would form wasn't calculated. At 325 °C rev-vdW-DF2 favours solid C after Cu(acac)2, by 1.37 eV an atom; and Cu2O after N2O, by 0.05 eV an atom. The model keeps such atoms on top, for another dose to remove, so a real film may be less pure, or that solid. At 275 to 325 °C in rev-vdW-DF2; 300 to 350 °C in r²SCAN+rVV10; 325 to 350 °C in optB88-vdW the deposit rises in step with the precursor's dose, though the precursor alone deposits almost nothing. That run has only the shared steps, and may crowd the precursor's own O, N or Si differently, so either result may be false. As the precursor lands, a ligand already lets go of much of its hold on the metal, so its binding includes that, and its first barriers aren't those of the whole molecule. Whether a search finds such a form is partly chance, and can make similar precursors' binding differ by over 2 eV. The precursor's carbon has no sink in the model's main runs, so any that stays shuts the face, and limits the growth by assumption. A lack of deposition by the precursor alone, or a window's upper end, is therefore no sign that it's stable. In the other limit, if its carbon can also become graphite with no barrier, which may be too easy, the precursor alone first goes on depositing at 450 °C in rev-vdW-DF2. Only bare C atoms and chains become graphite, so any other fragments can jam the face, and delay that by over 100 K. Near or below the simulated amounts of O*, DFT's layers rebuild the face or react, so their saturation is unsure, and a real face may go on reacting.", "rev-vdW-DF2": 573.0, "r²SCAN+rVV10": 598.0, "optB88-vdW": 573.0}, {"member": "NH3", "note": "None up to 923 K in RPBE. The cycles already deposit from 523 K in rev-vdW-DF2 (solid C), 573 K in r²SCAN+rVV10 (solid C) and 548 K in optB88-vdW (solid C), and only the favouring of that solid keeps this from counting. How much of it would form wasn't calculated. At 375 °C rev-vdW-DF2 favours solid C after Cu(acac)2, by 1.02 eV an atom. The model keeps such atoms on top, for another dose to remove, so a real film may be less pure, or that solid. As the precursor lands, a ligand already lets go of much of its hold on the metal, so its binding includes that, and its first barriers aren't those of the whole molecule. Whether a search finds such a form is partly chance, and can make similar precursors' binding differ by over 2 eV. The precursor's carbon has no sink in the model's main runs, so any that stays shuts the face, and limits the growth by assumption. A lack of deposition by the precursor alone, or a window's upper end, is therefore no sign that it's stable. In the other limit, if its carbon can also become graphite with no barrier, which may be too easy, the precursor alone first goes on depositing at 450 °C in rev-vdW-DF2. Only bare C atoms and chains become graphite, so any other fragments can jam the face, and delay that by over 100 K.", "rev-vdW-DF2": 623.0, "r²SCAN+rVV10": 648.0, "optB88-vdW": 648.0}, {"member": "NH3 and then H2", "note": "None up to 923 K in RPBE. Perhaps lower in rev-vdW-DF2. With shared crowding, 373 K. The cycles already deposit from 398 K in optB88-vdW (solid Cu3N), and only the favouring of that solid keeps this from counting. How much of it would form wasn't calculated. At 275 °C rev-vdW-DF2 favours solid C after NH3, by 1.15 eV an atom. The model keeps such atoms on top, for another dose to remove, so a real film may be less pure, or that solid. As the precursor lands, a ligand already lets go of much of its hold on the metal, so its binding includes that, and its first barriers aren't those of the whole molecule. Whether a search finds such a form is partly chance, and can make similar precursors' binding differ by over 2 eV. The precursor's carbon has no sink in the model's main runs, so any that stays shuts the face, and limits the growth by assumption. A lack of deposition by the precursor alone, or a window's upper end, is therefore no sign that it's stable. In the other limit, if its carbon can also become graphite with no barrier, which may be too easy, the precursor alone first goes on depositing at 450 °C in rev-vdW-DF2. Only bare C atoms and chains become graphite, so any other fragments can jam the face, and delay that by over 100 K. ", "rev-vdW-DF2": 323.0, "r²SCAN+rVV10": 348.0, "optB88-vdW": 423.0}, {"member": "O2", "note": "None up to 923 K in RPBE. With shared crowding, none. The cycles already deposit from 348 K in rev-vdW-DF2 (solid C), 373 K in r²SCAN+rVV10 (solid C) and 373 K in optB88-vdW (solid C), and only the favouring of that solid keeps this from counting. How much of it would form wasn't calculated. At 225 °C rev-vdW-DF2 favours solid C after Cu(acac)2, by 1.48 eV an atom; and CuO after O2, by 0.36 eV an atom. The model keeps such atoms on top, for another dose to remove, so a real film may be less pure, or that solid. With O2 or O3 alone, all 12 checked published processes of Co, Cu, Ni and W gave oxides, which can't grow in these cycles, so the growth of metallic Cu is probably false. At 275 to 325 °C in rev-vdW-DF2; 300 to 350 °C in r²SCAN+rVV10; 325 to 350 °C in optB88-vdW the deposit rises in step with the precursor's dose, though the precursor alone deposits almost nothing. That run has only the shared steps, and may crowd the precursor's own O, N or Si differently, so either result may be false. As the precursor lands, a ligand already lets go of much of its hold on the metal, so its binding includes that, and its first barriers aren't those of the whole molecule. Whether a search finds such a form is partly chance, and can make similar precursors' binding differ by over 2 eV. The precursor's carbon has no sink in the model's main runs, so any that stays shuts the face, and limits the growth by assumption. A lack of deposition by the precursor alone, or a window's upper end, is therefore no sign that it's stable. In the other limit, if its carbon can also become graphite with no barrier, which may be too easy, the precursor alone first goes on depositing at 450 °C in rev-vdW-DF2. Only bare C atoms and chains become graphite, so any other fragments can jam the face, and delay that by over 100 K. Near or below the simulated amounts of O*, DFT's layers rebuild the face or react, so their saturation is unsure, and a real face may go on reacting.", "rev-vdW-DF2": 373.0, "r²SCAN+rVV10": 423.0, "optB88-vdW": 398.0}, {"member": "O2 and then H2", "note": "None up to 923 K in RPBE. With shared crowding, 548 K. The cycles already deposit from 348 K in rev-vdW-DF2 (solid C) and 373 K in r²SCAN+rVV10 (solid C), and only the favouring of that solid keeps this from counting. How much of it would form wasn't calculated. At 225 °C rev-vdW-DF2 favours solid C after Cu(acac)2, by 1.21 eV an atom; and CuO after O2, by 0.36 eV an atom. The model keeps such atoms on top, for another dose to remove, so a real film may be less pure, or that solid. At 300 to 325 °C in rev-vdW-DF2; 300 to 350 °C in r²SCAN+rVV10; 325 to 350 °C in optB88-vdW the deposit rises in step with the precursor's dose, though the precursor alone deposits almost nothing. That run has only the shared steps, and may crowd the precursor's own O, N or Si differently, so either result may be false. As the precursor lands, a ligand already lets go of much of its hold on the metal, so its binding includes that, and its first barriers aren't those of the whole molecule. Whether a search finds such a form is partly chance, and can make similar precursors' binding differ by over 2 eV. The precursor's carbon has no sink in the model's main runs, so any that stays shuts the face, and limits the growth by assumption. A lack of deposition by the precursor alone, or a window's upper end, is therefore no sign that it's stable. In the other limit, if its carbon can also become graphite with no barrier, which may be too easy, the precursor alone first goes on depositing at 450 °C in rev-vdW-DF2. Only bare C atoms and chains become graphite, so any other fragments can jam the face, and delay that by over 100 K. Near or below the simulated amounts of O*, DFT's layers rebuild the face or react, so their saturation is unsure, and a real face may go on reacting.", "rev-vdW-DF2": 373.0, "r²SCAN+rVV10": 398.0, "optB88-vdW": 373.0}, {"member": "O2 and then NH3", "note": "None up to 923 K in RPBE. With shared crowding, 498 K. The cycles already deposit from 348 K in rev-vdW-DF2 (solid C), 373 K in r²SCAN+rVV10 (solid C) and 373 K in optB88-vdW (solid C), and only the favouring of that solid keeps this from counting. How much of it would form wasn't calculated. At 250 °C rev-vdW-DF2 favours solid C after Cu(acac)2, by 1.32 eV an atom; and CuO after O2, by 0.36 eV an atom. The model keeps such atoms on top, for another dose to remove, so a real film may be less pure, or that solid. At 275 to 325 °C in rev-vdW-DF2; 300 to 350 °C in r²SCAN+rVV10; 300 to 350 °C in optB88-vdW the deposit rises in step with the precursor's dose, though the precursor alone deposits almost nothing. That run has only the shared steps, and may crowd the precursor's own O, N or Si differently, so either result may be false. As the precursor lands, a ligand already lets go of much of its hold on the metal, so its binding includes that, and its first barriers aren't those of the whole molecule. Whether a search finds such a form is partly chance, and can make similar precursors' binding differ by over 2 eV. The precursor's carbon has no sink in the model's main runs, so any that stays shuts the face, and limits the growth by assumption. A lack of deposition by the precursor alone, or a window's upper end, is therefore no sign that it's stable. In the other limit, if its carbon can also become graphite with no barrier, which may be too easy, the precursor alone first goes on depositing at 450 °C in rev-vdW-DF2. Only bare C atoms and chains become graphite, so any other fragments can jam the face, and delay that by over 100 K. Near or below the simulated amounts of CN*, NH* and O*, DFT's layers rebuild the face or react, so their saturation is unsure, and a real face may go on reacting.", "rev-vdW-DF2": 398.0, "r²SCAN+rVV10": 398.0, "optB88-vdW": 398.0}, {"member": "O3", "note": "None up to 923 K in RPBE. Perhaps lower in optB88-vdW. With shared crowding, 523 K. At 200 °C rev-vdW-DF2 favours solid C after Cu(acac)2, by 1.34 eV an atom; and CuO after O3, by 0.89 eV an atom. The model keeps such atoms on top, for another dose to remove, so a real film may be less pure, or that solid. With O2 or O3 alone, all 12 checked published processes of Co, Cu, Ni and W gave oxides, which can't grow in these cycles, so the growth of metallic Cu is probably false. At 275 to 325 °C in rev-vdW-DF2; 300 to 350 °C in r²SCAN+rVV10; 325 to 350 °C in optB88-vdW the deposit rises in step with the precursor's dose, though the precursor alone deposits almost nothing. That run has only the shared steps, and may crowd the precursor's own O, N or Si differently, so either result may be false. As the precursor lands, a ligand already lets go of much of its hold on the metal, so its binding includes that, and its first barriers aren't those of the whole molecule. Whether a search finds such a form is partly chance, and can make similar precursors' binding differ by over 2 eV. The precursor's carbon has no sink in the model's main runs, so any that stays shuts the face, and limits the growth by assumption. A lack of deposition by the precursor alone, or a window's upper end, is therefore no sign that it's stable. In the other limit, if its carbon can also become graphite with no barrier, which may be too easy, the precursor alone first goes on depositing at 450 °C in rev-vdW-DF2. Only bare C atoms and chains become graphite, so any other fragments can jam the face, and delay that by over 100 K. CuO leaves as fast as its vapour pressure in the model allows at 600 to 650 °C in RPBE. That rate is an upper bound, and the pressure can be several powers of ten off, so any etching, onset or end of growth there is unsure. Near or below the simulated amounts of O*, DFT's layers rebuild the face or react, so their saturation is unsure, and a real face may go on reacting.", "rev-vdW-DF2": 348.0, "r²SCAN+rVV10": 398.0, "optB88-vdW": 323.0}, {"member": "O3 and then H2", "note": "None up to 923 K in RPBE. Perhaps lower in optB88-vdW. With shared crowding, 523 K. The cycles already deposit from 323 K in r²SCAN+rVV10 (solid CuO), and only the favouring of that solid keeps this from counting. How much of it would form wasn't calculated. At 200 °C rev-vdW-DF2 favours solid CuO after O3, by 0.89 eV an atom. The model keeps such atoms on top, for another dose to remove, so a real film may be less pure, or that solid. At 300 to 325 °C in rev-vdW-DF2; 300 to 350 °C in r²SCAN+rVV10; 325 to 350 °C in optB88-vdW the deposit rises in step with the precursor's dose, though the precursor alone deposits almost nothing. That run has only the shared steps, and may crowd the precursor's own O, N or Si differently, so either result may be false. As the precursor lands, a ligand already lets go of much of its hold on the metal, so its binding includes that, and its first barriers aren't those of the whole molecule. Whether a search finds such a form is partly chance, and can make similar precursors' binding differ by over 2 eV. The precursor's carbon has no sink in the model's main runs, so any that stays shuts the face, and limits the growth by assumption. A lack of deposition by the precursor alone, or a window's upper end, is therefore no sign that it's stable. In the other limit, if its carbon can also become graphite with no barrier, which may be too easy, the precursor alone first goes on depositing at 450 °C in rev-vdW-DF2. Only bare C atoms and chains become graphite, so any other fragments can jam the face, and delay that by over 100 K. CuO leaves as fast as its vapour pressure in the model allows at 600 to 650 °C in RPBE. That rate is an upper bound, and the pressure can be several powers of ten off, so any etching, onset or end of growth there is unsure. Near or below the simulated amounts of O*, DFT's layers rebuild the face or react, so their saturation is unsure, and a real face may go on reacting.", "rev-vdW-DF2": 348.0, "r²SCAN+rVV10": 348.0, "optB88-vdW": 323.0}, {"member": "Si2H6", "note": "None up to 923 K in rev-vdW-DF2, r²SCAN+rVV10, optB88-vdW and RPBE. The cycles already deposit from 923 K in rev-vdW-DF2 (solid C), and only the favouring of that solid keeps this from counting. How much of it would form wasn't calculated. As the precursor lands, a ligand already lets go of much of its hold on the metal, so its binding includes that, and its first barriers aren't those of the whole molecule. Whether a search finds such a form is partly chance, and can make similar precursors' binding differ by over 2 eV. The precursor's carbon has no sink in the model's main runs, so any that stays shuts the face, and limits the growth by assumption. A lack of deposition by the precursor alone, or a window's upper end, is therefore no sign that it's stable. In the other limit, if its carbon can also become graphite with no barrier, which may be too easy, the precursor alone first goes on depositing at 450 °C in rev-vdW-DF2. Only bare C atoms and chains become graphite, so any other fragments can jam the face, and delay that by over 100 K."}, {"member": "SiH(CH3)3", "note": "None up to 923 K in r²SCAN+rVV10 and RPBE. Perhaps lower in rev-vdW-DF2 and optB88-vdW. With shared crowding, none. As the precursor lands, a ligand already lets go of much of its hold on the metal, so its binding includes that, and its first barriers aren't those of the whole molecule. Whether a search finds such a form is partly chance, and can make similar precursors' binding differ by over 2 eV. The precursor's carbon has no sink in the model's main runs, so any that stays shuts the face, and limits the growth by assumption. A lack of deposition by the precursor alone, or a window's upper end, is therefore no sign that it's stable. In the other limit, if its carbon can also become graphite with no barrier, which may be too easy, the precursor alone first goes on depositing at 450 °C in rev-vdW-DF2. Only bare C atoms and chains become graphite, so any other fragments can jam the face, and delay that by over 100 K. ", "rev-vdW-DF2": 323.0, "optB88-vdW": 323.0}, {"member": "SiH4", "note": "None up to 923 K in rev-vdW-DF2, r²SCAN+rVV10, optB88-vdW and RPBE. The cycles already deposit from 923 K in rev-vdW-DF2 (solid SiC), and only the favouring of that solid keeps this from counting. How much of it would form wasn't calculated. As the precursor lands, a ligand already lets go of much of its hold on the metal, so its binding includes that, and its first barriers aren't those of the whole molecule. Whether a search finds such a form is partly chance, and can make similar precursors' binding differ by over 2 eV. The precursor's carbon has no sink in the model's main runs, so any that stays shuts the face, and limits the growth by assumption. A lack of deposition by the precursor alone, or a window's upper end, is therefore no sign that it's stable. In the other limit, if its carbon can also become graphite with no barrier, which may be too easy, the precursor alone first goes on depositing at 450 °C in rev-vdW-DF2. Only bare C atoms and chains become graphite, so any other fragments can jam the face, and delay that by over 100 K."}, {"member": "Zn(C2H5)2", "note": "None up to 923 K in RPBE. Perhaps lower in rev-vdW-DF2 and optB88-vdW. The cycles already deposit from 323 K in r²SCAN+rVV10 (solid Cu5Zn8), and only the favouring of that solid keeps this from counting. How much of it would form wasn't calculated. At 200 °C rev-vdW-DF2 favours solid ZnO after Cu(acac)2, by 0.36 eV an atom; and Cu5Zn8 after Zn(C2H5)2, by 0.05 eV an atom. The model keeps such atoms on top, for another dose to remove, so a real film may be less pure, or that solid. As the precursor lands, a ligand already lets go of much of its hold on the metal, so its binding includes that, and its first barriers aren't those of the whole molecule. Whether a search finds such a form is partly chance, and can make similar precursors' binding differ by over 2 eV. The precursor's carbon has no sink in the model's main runs, so any that stays shuts the face, and limits the growth by assumption. A lack of deposition by the precursor alone, or a window's upper end, is therefore no sign that it's stable. In the other limit, if its carbon can also become graphite with no barrier, which may be too easy, the precursor alone first goes on depositing at 450 °C in rev-vdW-DF2. Only bare C atoms and chains become graphite, so any other fragments can jam the face, and delay that by over 100 K. Zn leaves as fast as its vapour pressure in the model allows at 100 °C in rev-vdW-DF2; 200 to 650 °C in r²SCAN+rVV10. That rate is an upper bound, and the pressure can be several powers of ten off, so any etching, onset or end of growth there is unsure. At 300 °C in r²SCAN+rVV10 the cycles don't settle, but swing, and their mean is given. Such swings need the model's uniform layer, and may not be real.", "rev-vdW-DF2": 323.0, "r²SCAN+rVV10": 923.0, "optB88-vdW": 323.0}, {"member": "chd", "note": "None up to 923 K in RPBE. Perhaps lower in rev-vdW-DF2. As the precursor lands, a ligand already lets go of much of its hold on the metal, so its binding includes that, and its first barriers aren't those of the whole molecule. Whether a search finds such a form is partly chance, and can make similar precursors' binding differ by over 2 eV. The precursor's carbon has no sink in the model's main runs, so any that stays shuts the face, and limits the growth by assumption. A lack of deposition by the precursor alone, or a window's upper end, is therefore no sign that it's stable. In the other limit, if its carbon can also become graphite with no barrier, which may be too easy, the precursor alone first goes on depositing at 450 °C in rev-vdW-DF2. Only bare C atoms and chains become graphite, so any other fragments can jam the face, and delay that by over 100 K. ", "rev-vdW-DF2": 323.0, "r²SCAN+rVV10": 373.0, "optB88-vdW": 373.0}], "agreement": {"all methods": {"on_each_member's_sign": {"agree": 24, "disagree": 0}, "on_each_pair's_order": {"agree": 134, "disagree": 31, "too_close_to_tell": 110}}, "rev-vdW-DF2 against optB88-vdW": {"on_each_member's_sign": {"agree": 23, "disagree": 0}, "on_each_pair's_order": {"agree": 151, "disagree": 2, "too_close_to_tell": 100}, "mean_difference": -13.0, "mean_absolute_difference_as_percent_of_the_mean_size": 6.2, "mean_absolute_difference_in_changes_between_members_as_percent_of_their_mean_size": 26.5}, "r²SCAN+rVV10 against optB88-vdW": {"on_each_member's_sign": {"agree": 23, "disagree": 0}, "on_each_pair's_order": {"agree": 139, "disagree": 29, "too_close_to_tell": 85}, "mean_difference": 35.9, "mean_absolute_difference_as_percent_of_the_mean_size": 18.8, "mean_absolute_difference_in_changes_between_members_as_percent_of_their_mean_size": 91.4}}}, {"quantity": "the width of the film's window of self-limited growth up to 400 °C, in K (25 for each temperature in it)", "methods_and_checks": ["Our own mean-field simulations of thermal ALD on one face of the film, every 25 °C from 50 to 650 °C, with rate constants from plane-wave DFT: rev-vdW-DF2's structures and vibrations, and each functional's single points. Doses are 10 Pa of the precursor for 2 s and 100 Pa of each co-reactant for 10 s. optB88-vdW is close kin to rev-vdW-DF2, and RPBE has no dispersion, which can give a molecule a false barrier to landing. The model has only the film's own surface and buries free carbon only where a quantity says so, so it can miss the decomposition that ends a real window. It assumes that by-products never return, so that an uphill cycle can run, that a dose of Si or B limits itself, and that just one layer of a compound film can react in a cycle, and mixes freely. It also assumes that H and a co-reactant's own species don't crowd the precursor's, though in DFT's layers they do. Many windows rest on that, so a note gives rev-vdW-DF2's value with shared crowding where it differs. Each cycle has its own list of steps, whose choice can change a carbon-bearing precursor's growth hundreds of times, and decide whether there is any. A full layer can jam, since a step's products need their whole size in it, which can give a false lack of growth. Growth can be very sensitive to those sizes: making one residue 7% smaller cut one cycle's a hundredfold, and giving fragments that differ only in H their own sizes, in place of one, moved some onsets by over 200 K, in several functionals alike. Growth counts as the film's where it's near its composition, the precursor doesn't go on depositing with its residues, and no one foreign solid stays favoured, with over one atom a nm² of its foreign elements on the face, through all the doses (in unlimited growth, the precursor's) of the last cycle, or of most of the last ones where they swing. One usually is after some dose, so a real film may be impure. Growth doesn't count as self-limited where a longer dose of the precursor, or of a co-reactant with Al or Zn, was found to raise the deposit steeply, to several layers. All four functionals put every checked deposition from a halide, a carbonyl or RuO4 too far uphill, by about half of its enthalpy's mean size, so a lack of growth, or etching, may be false even where they agree. This model missed our pass mark against published processes (70% of each outcome right, and temperatures within 50 K, better than guessing their median and 75% in order). So did an earlier version, whose cases guided its changes. It ran at its own doses, on flat faces, and is fitted to no case, but wasn't built blind to any. Growth counted, self-limited or not, at any temperature that the paper tried, unless one foreign solid stayed favoured. The figures are rev-vdW-DF2's. Its new cases are too few for a pass. Of 6 processes that grew the metal, it grew it in 3, but all of those are just old cases with one more dose. In 6 that grew an oxide or a nitride, it grew no metal, but nothing else either. For 7 precursors, its temperatures of decomposition were a mean 219 K from the published ones (42% of the absolute temperature; +162 K with its sign), or 120 K (23%; +40 K) if their carbon can become graphite, against 85 K for guessing their median. Many of the published ones are only upper bounds, and one is disputed. On the old cases, which are no test of the changes, it grew the metal in 19 of the 24 that did (RPBE in 4, and rev-vdW-DF2 in 2 if every adsorbate crowds every other), and wrongly in 3 of the 11 that didn't. It was off by 78 K (16%; +58 K) in 18 lowest reported temperatures of growth, against 47 K for guessing, and by 267 K (50%; +255 K) in 8 of decomposition, or 126 K (24%; +37 K) with graphite, against 86 K. Temperatures outside 50 to 650 °C count as those ends, and without graphite 9 of the 15 precursors didn't decompose below 650 °C. Most of the processes that grew the metal burn the ligands of Ru, Rh or Ir, and none confirms the model's growth from a chloride, or of a silicide or an aluminide. The model also missed our pass mark on published processes for Co, Cu, Ni, Pt, W and four nitrides, with no silicide or aluminide among them. They were listed beforehand, but the model was then changed after runs on closely related cycles, and a few weren't calculated. In rev-vdW-DF2 it grew the metal in 13 of 15 that did (7 if every adsorbate crowds every other, and 4 in RPBE), though two of those were only a Cu precursor's own decomposition. The count stayed at 13 until more of nitrogen's steps were added, which made it 14, but that came after these results had been seen, so the gain is no test. It grew the metal in just 2 of 12 more that had been set aside as poorer tests. It grew a conducting nitride in 2 of 10 that did, and only from 450 °C. Of 28 that gave an oxide, another nitride or nothing, it wrongly grew the conductor in 11 (4 with that crowding), and nothing in 14. With O₂ or O₃ as the only co-reactant, all 12 processes of Co, Cu, Ni and W really gave oxides, but it gave the metal in 7. It was off by a mean 122 K (23% of the absolute temperature; +89 K with its sign) in 11 lowest reported temperatures of growth, most of all on the nitrides, against 79 K for guessing their median. In 11 temperatures of decomposition, many only bounds and none on Cu or Ni, it was off by 264 K (51%; +264 K), or 135 K (26%; +84 K) with graphite, against 66 K. Those figures count as 650 °C the 2 that didn't grow below that, and the 7 that didn't decompose (1 with graphite)."], "members": [{"member": "(CH3)2NNH2", "note": "With shared crowding, 100 K. At 325 °C rev-vdW-DF2 favours solid C after (CH3)2NNH2, by 0.78 eV an atom. The model keeps such atoms on top, for another dose to remove, so a real film may be less pure, or that solid. As the precursor lands, a ligand already lets go of much of its hold on the metal, so its binding includes that, and its first barriers aren't those of the whole molecule. Whether a search finds such a form is partly chance, and can make similar precursors' binding differ by over 2 eV. The precursor's carbon has no sink in the model's main runs, so any that stays shuts the face, and limits the growth by assumption. A lack of deposition by the precursor alone, or a window's upper end, is therefore no sign that it's stable. In the other limit, if its carbon can also become graphite with no barrier, which may be too easy, the precursor alone first goes on depositing at 450 °C in rev-vdW-DF2. Only bare C atoms and chains become graphite, so any other fragments can jam the face, and delay that by over 100 K. At 325 °C in r²SCAN+rVV10; 275 °C in optB88-vdW the cycles don't settle, but swing, and their mean is given. Such swings need the model's uniform layer, and may not be real. Near or below the simulated amounts of NH* and N*, DFT's layers rebuild the face or react, so their saturation is unsure, and a real face may go on reacting.", "rev-vdW-DF2": 50.0, "r²SCAN+rVV10": 0.0, "optB88-vdW": 75.0, "RPBE": 0.0}, {"member": "(CH3)3CNH2", "note": "As the precursor lands, a ligand already lets go of much of its hold on the metal, so its binding includes that, and its first barriers aren't those of the whole molecule. Whether a search finds such a form is partly chance, and can make similar precursors' binding differ by over 2 eV. The precursor's carbon has no sink in the model's main runs, so any that stays shuts the face, and limits the growth by assumption. A lack of deposition by the precursor alone, or a window's upper end, is therefore no sign that it's stable. In the other limit, if its carbon can also become graphite with no barrier, which may be too easy, the precursor alone first goes on depositing at 450 °C in rev-vdW-DF2. Only bare C atoms and chains become graphite, so any other fragments can jam the face, and delay that by over 100 K.", "rev-vdW-DF2": 0.0, "r²SCAN+rVV10": 0.0, "optB88-vdW": 0.0, "RPBE": 0.0}, {"member": "Al(CH3)3", "note": "As the precursor lands, a ligand already lets go of much of its hold on the metal, so its binding includes that, and its first barriers aren't those of the whole molecule. Whether a search finds such a form is partly chance, and can make similar precursors' binding differ by over 2 eV. The precursor's carbon has no sink in the model's main runs, so any that stays shuts the face, and limits the growth by assumption. A lack of deposition by the precursor alone, or a window's upper end, is therefore no sign that it's stable. In the other limit, if its carbon can also become graphite with no barrier, which may be too easy, the precursor alone first goes on depositing at 450 °C in rev-vdW-DF2. Only bare C atoms and chains become graphite, so any other fragments can jam the face, and delay that by over 100 K. At 250 to 275 and 350 °C in rev-vdW-DF2; 350 and 400 °C in optB88-vdW the cycles don't settle, but swing, and their mean is given. Such swings need the model's uniform layer, and may not be real.", "rev-vdW-DF2": 0.0, "optB88-vdW": 75.0, "RPBE": 0.0}, {"member": "AlH3(N(CH3)3)", "note": "As the precursor lands, a ligand already lets go of much of its hold on the metal, so its binding includes that, and its first barriers aren't those of the whole molecule. Whether a search finds such a form is partly chance, and can make similar precursors' binding differ by over 2 eV. The precursor's carbon has no sink in the model's main runs, so any that stays shuts the face, and limits the growth by assumption. A lack of deposition by the precursor alone, or a window's upper end, is therefore no sign that it's stable. In the other limit, if its carbon can also become graphite with no barrier, which may be too easy, the precursor alone first goes on depositing at 450 °C in rev-vdW-DF2. Only bare C atoms and chains become graphite, so any other fragments can jam the face, and delay that by over 100 K.", "rev-vdW-DF2": 0.0, "r²SCAN+rVV10": 0.0, "optB88-vdW": 0.0, "RPBE": 0.0}, {"member": "B2H6", "note": "At 100 °C rev-vdW-DF2 favours solid B after B2H6, by 0.48 eV an atom. The model keeps such atoms on top, for another dose to remove, so a real film may be less pure, or that solid. As the precursor lands, a ligand already lets go of much of its hold on the metal, so its binding includes that, and its first barriers aren't those of the whole molecule. Whether a search finds such a form is partly chance, and can make similar precursors' binding differ by over 2 eV. The precursor's carbon has no sink in the model's main runs, so any that stays shuts the face, and limits the growth by assumption. A lack of deposition by the precursor alone, or a window's upper end, is therefore no sign that it's stable. In the other limit, if its carbon can also become graphite with no barrier, which may be too easy, the precursor alone first goes on depositing at 450 °C in rev-vdW-DF2. Only bare C atoms and chains become graphite, so any other fragments can jam the face, and delay that by over 100 K. ", "rev-vdW-DF2": 100.0, "r²SCAN+rVV10": 50.0, "optB88-vdW": 125.0, "RPBE": 0.0}, {"member": "CH3CH(CH3)OH", "note": "As the precursor lands, a ligand already lets go of much of its hold on the metal, so its binding includes that, and its first barriers aren't those of the whole molecule. Whether a search finds such a form is partly chance, and can make similar precursors' binding differ by over 2 eV. The precursor's carbon has no sink in the model's main runs, so any that stays shuts the face, and limits the growth by assumption. A lack of deposition by the precursor alone, or a window's upper end, is therefore no sign that it's stable. In the other limit, if its carbon can also become graphite with no barrier, which may be too easy, the precursor alone first goes on depositing at 450 °C in rev-vdW-DF2. Only bare C atoms and chains become graphite, so any other fragments can jam the face, and delay that by over 100 K. Growth counts as self-limited at 650 °C in rev-vdW-DF2, though it's unlimited at a lower temperature. Only thresholds tell the two apart, so it may still rise in step with the dose. ", "rev-vdW-DF2": 0.0, "r²SCAN+rVV10": 175.0, "optB88-vdW": 0.0, "RPBE": 0.0}, {"member": "CH3CH2I and then H2", "note": "With shared crowding, 75 K. At 275 °C rev-vdW-DF2 favours solid C after CH3CH2I, by 0.72 eV an atom. The model keeps such atoms on top, for another dose to remove, so a real film may be less pure, or that solid. As the precursor lands, a ligand already lets go of much of its hold on the metal, so its binding includes that, and its first barriers aren't those of the whole molecule. Whether a search finds such a form is partly chance, and can make similar precursors' binding differ by over 2 eV. The precursor's carbon has no sink in the model's main runs, so any that stays shuts the face, and limits the growth by assumption. A lack of deposition by the precursor alone, or a window's upper end, is therefore no sign that it's stable. In the other limit, if its carbon can also become graphite with no barrier, which may be too easy, the precursor alone first goes on depositing at 450 °C in rev-vdW-DF2. Only bare C atoms and chains become graphite, so any other fragments can jam the face, and delay that by over 100 K. Up to 400 °C the film is etched as CuI in only some functionals (375 to 400 °C in RPBE), so that may be their error. At 375 °C that gas's vapour pressure is about 1e-5 Pa in rev-vdW-DF2, 1e-8 Pa in r²SCAN+rVV10, 1e-5 Pa in optB88-vdW and 1e2 Pa in RPBE.", "rev-vdW-DF2": 275.0, "r²SCAN+rVV10": 325.0, "optB88-vdW": 200.0, "RPBE": 0.0}, {"member": "CH3CH2OH", "note": "At 475 to 525 °C in rev-vdW-DF2; 525 °C in optB88-vdW the deposit rises in step with the precursor's dose, though the precursor alone deposits almost nothing. That run has only the shared steps, and may crowd the precursor's own O, N or Si differently, so either result may be false. As the precursor lands, a ligand already lets go of much of its hold on the metal, so its binding includes that, and its first barriers aren't those of the whole molecule. Whether a search finds such a form is partly chance, and can make similar precursors' binding differ by over 2 eV. The precursor's carbon has no sink in the model's main runs, so any that stays shuts the face, and limits the growth by assumption. A lack of deposition by the precursor alone, or a window's upper end, is therefore no sign that it's stable. In the other limit, if its carbon can also become graphite with no barrier, which may be too easy, the precursor alone first goes on depositing at 450 °C in rev-vdW-DF2. Only bare C atoms and chains become graphite, so any other fragments can jam the face, and delay that by over 100 K. ", "rev-vdW-DF2": 100.0, "r²SCAN+rVV10": 175.0, "optB88-vdW": 125.0, "RPBE": 0.0}, {"member": "H2", "note": "With shared crowding, 250 K. As the precursor lands, a ligand already lets go of much of its hold on the metal, so its binding includes that, and its first barriers aren't those of the whole molecule. Whether a search finds such a form is partly chance, and can make similar precursors' binding differ by over 2 eV. The precursor's carbon has no sink in the model's main runs, so any that stays shuts the face, and limits the growth by assumption. A lack of deposition by the precursor alone, or a window's upper end, is therefore no sign that it's stable. In the other limit, if its carbon can also become graphite with no barrier, which may be too easy, the precursor alone first goes on depositing at 450 °C in rev-vdW-DF2. Only bare C atoms and chains become graphite, so any other fragments can jam the face, and delay that by over 100 K. ", "rev-vdW-DF2": 275.0, "r²SCAN+rVV10": 275.0, "optB88-vdW": 200.0, "RPBE": 0.0}, {"member": "H2O", "note": "At 525 °C in rev-vdW-DF2; 525 °C in optB88-vdW the deposit rises in step with the precursor's dose, though the precursor alone deposits almost nothing. That run has only the shared steps, and may crowd the precursor's own O, N or Si differently, so either result may be false. As the precursor lands, a ligand already lets go of much of its hold on the metal, so its binding includes that, and its first barriers aren't those of the whole molecule. Whether a search finds such a form is partly chance, and can make similar precursors' binding differ by over 2 eV. The precursor's carbon has no sink in the model's main runs, so any that stays shuts the face, and limits the growth by assumption. A lack of deposition by the precursor alone, or a window's upper end, is therefore no sign that it's stable. In the other limit, if its carbon can also become graphite with no barrier, which may be too easy, the precursor alone first goes on depositing at 450 °C in rev-vdW-DF2. Only bare C atoms and chains become graphite, so any other fragments can jam the face, and delay that by over 100 K. Near or below the simulated amounts of O*, DFT's layers rebuild the face or react, so their saturation is unsure, and a real face may go on reacting.", "rev-vdW-DF2": 0.0, "r²SCAN+rVV10": 0.0, "optB88-vdW": 0.0, "RPBE": 0.0}, {"member": "H2O2", "note": "With shared crowding, 0 K. At 250 °C rev-vdW-DF2 favours solid C after Cu(acac)2, by 1.55 eV an atom; and CuO after H2O2, by 0.22 eV an atom. The model keeps such atoms on top, for another dose to remove, so a real film may be less pure, or that solid. At 275 to 325 °C in rev-vdW-DF2; 300 to 350 °C in r²SCAN+rVV10; 325 to 350 °C in optB88-vdW the deposit rises in step with the precursor's dose, though the precursor alone deposits almost nothing. That run has only the shared steps, and may crowd the precursor's own O, N or Si differently, so either result may be false. As the precursor lands, a ligand already lets go of much of its hold on the metal, so its binding includes that, and its first barriers aren't those of the whole molecule. Whether a search finds such a form is partly chance, and can make similar precursors' binding differ by over 2 eV. The precursor's carbon has no sink in the model's main runs, so any that stays shuts the face, and limits the growth by assumption. A lack of deposition by the precursor alone, or a window's upper end, is therefore no sign that it's stable. In the other limit, if its carbon can also become graphite with no barrier, which may be too easy, the precursor alone first goes on depositing at 450 °C in rev-vdW-DF2. Only bare C atoms and chains become graphite, so any other fragments can jam the face, and delay that by over 100 K. Near or below the simulated amounts of O*, DFT's layers rebuild the face or react, so their saturation is unsure, and a real face may go on reacting.", "rev-vdW-DF2": 100.0, "r²SCAN+rVV10": 50.0, "optB88-vdW": 200.0, "RPBE": 0.0}, {"member": "HCHO", "note": "At 500 to 525 °C in rev-vdW-DF2; 525 °C in optB88-vdW the deposit rises in step with the precursor's dose, though the precursor alone deposits almost nothing. That run has only the shared steps, and may crowd the precursor's own O, N or Si differently, so either result may be false. As the precursor lands, a ligand already lets go of much of its hold on the metal, so its binding includes that, and its first barriers aren't those of the whole molecule. Whether a search finds such a form is partly chance, and can make similar precursors' binding differ by over 2 eV. The precursor's carbon has no sink in the model's main runs, so any that stays shuts the face, and limits the growth by assumption. A lack of deposition by the precursor alone, or a window's upper end, is therefore no sign that it's stable. In the other limit, if its carbon can also become graphite with no barrier, which may be too easy, the precursor alone first goes on depositing at 450 °C in rev-vdW-DF2. Only bare C atoms and chains become graphite, so any other fragments can jam the face, and delay that by over 100 K. At 425 °C in rev-vdW-DF2; 400 °C in r²SCAN+rVV10 the cycles don't settle, but swing, and their mean is given. Such swings need the model's uniform layer, and may not be real.", "rev-vdW-DF2": 0.0, "r²SCAN+rVV10": 75.0, "optB88-vdW": 0.0, "RPBE": 0.0}, {"member": "HCOOH", "note": "At 225 °C rev-vdW-DF2 favours solid C after Cu(acac)2, by 1.22 eV an atom. The model keeps such atoms on top, for another dose to remove, so a real film may be less pure, or that solid. At 525 °C in rev-vdW-DF2; 525 °C in optB88-vdW the deposit rises in step with the precursor's dose, though the precursor alone deposits almost nothing. That run has only the shared steps, and may crowd the precursor's own O, N or Si differently, so either result may be false. As the precursor lands, a ligand already lets go of much of its hold on the metal, so its binding includes that, and its first barriers aren't those of the whole molecule. Whether a search finds such a form is partly chance, and can make similar precursors' binding differ by over 2 eV. The precursor's carbon has no sink in the model's main runs, so any that stays shuts the face, and limits the growth by assumption. A lack of deposition by the precursor alone, or a window's upper end, is therefore no sign that it's stable. In the other limit, if its carbon can also become graphite with no barrier, which may be too easy, the precursor alone first goes on depositing at 450 °C in rev-vdW-DF2. Only bare C atoms and chains become graphite, so any other fragments can jam the face, and delay that by over 100 K. At 400 °C in r²SCAN+rVV10 the cycles don't settle, but swing, and their mean is given. Such swings need the model's uniform layer, and may not be real.", "rev-vdW-DF2": 375.0, "r²SCAN+rVV10": 350.0, "optB88-vdW": 375.0, "RPBE": 0.0}, {"member": "HI and then H2", "note": "With shared crowding, 50 K. As the precursor lands, a ligand already lets go of much of its hold on the metal, so its binding includes that, and its first barriers aren't those of the whole molecule. Whether a search finds such a form is partly chance, and can make similar precursors' binding differ by over 2 eV. The precursor's carbon has no sink in the model's main runs, so any that stays shuts the face, and limits the growth by assumption. A lack of deposition by the precursor alone, or a window's upper end, is therefore no sign that it's stable. In the other limit, if its carbon can also become graphite with no barrier, which may be too easy, the precursor alone first goes on depositing at 450 °C in rev-vdW-DF2. Only bare C atoms and chains become graphite, so any other fragments can jam the face, and delay that by over 100 K. Up to 400 °C the film is etched as CuI in only some functionals (250 to 400 °C in RPBE), so that may be their error. At 250 °C that gas's vapour pressure is about 1e-9 Pa in rev-vdW-DF2, 1e-13 Pa in r²SCAN+rVV10, 1e-9 Pa in optB88-vdW and 1e-1 Pa in RPBE.", "rev-vdW-DF2": 300.0, "r²SCAN+rVV10": 325.0, "optB88-vdW": 275.0, "RPBE": 0.0}, {"member": "N2H4", "note": "At 375 °C rev-vdW-DF2 favours solid C after Cu(acac)2, by 1.07 eV an atom. The model keeps such atoms on top, for another dose to remove, so a real film may be less pure, or that solid. As the precursor lands, a ligand already lets go of much of its hold on the metal, so its binding includes that, and its first barriers aren't those of the whole molecule. Whether a search finds such a form is partly chance, and can make similar precursors' binding differ by over 2 eV. The precursor's carbon has no sink in the model's main runs, so any that stays shuts the face, and limits the growth by assumption. A lack of deposition by the precursor alone, or a window's upper end, is therefore no sign that it's stable. In the other limit, if its carbon can also become graphite with no barrier, which may be too easy, the precursor alone first goes on depositing at 450 °C in rev-vdW-DF2. Only bare C atoms and chains become graphite, so any other fragments can jam the face, and delay that by over 100 K. Near or below the simulated amounts of N*, DFT's layers rebuild the face or react, so their saturation is unsure, and a real face may go on reacting.", "rev-vdW-DF2": 75.0, "r²SCAN+rVV10": 0.0, "optB88-vdW": 100.0, "RPBE": 0.0}, {"member": "N2O", "note": "With shared crowding, 25 K. At 275 to 325 °C in rev-vdW-DF2; 300 to 350 °C in r²SCAN+rVV10; 325 to 350 °C in optB88-vdW the deposit rises in step with the precursor's dose, though the precursor alone deposits almost nothing. That run has only the shared steps, and may crowd the precursor's own O, N or Si differently, so either result may be false. As the precursor lands, a ligand already lets go of much of its hold on the metal, so its binding includes that, and its first barriers aren't those of the whole molecule. Whether a search finds such a form is partly chance, and can make similar precursors' binding differ by over 2 eV. The precursor's carbon has no sink in the model's main runs, so any that stays shuts the face, and limits the growth by assumption. A lack of deposition by the precursor alone, or a window's upper end, is therefore no sign that it's stable. In the other limit, if its carbon can also become graphite with no barrier, which may be too easy, the precursor alone first goes on depositing at 450 °C in rev-vdW-DF2. Only bare C atoms and chains become graphite, so any other fragments can jam the face, and delay that by over 100 K. Near or below the simulated amounts of O*, DFT's layers rebuild the face or react, so their saturation is unsure, and a real face may go on reacting.", "rev-vdW-DF2": 0.0, "r²SCAN+rVV10": 0.0, "RPBE": 0.0}, {"member": "NH3", "note": "At 375 °C rev-vdW-DF2 favours solid C after Cu(acac)2, by 1.02 eV an atom. The model keeps such atoms on top, for another dose to remove, so a real film may be less pure, or that solid. As the precursor lands, a ligand already lets go of much of its hold on the metal, so its binding includes that, and its first barriers aren't those of the whole molecule. Whether a search finds such a form is partly chance, and can make similar precursors' binding differ by over 2 eV. The precursor's carbon has no sink in the model's main runs, so any that stays shuts the face, and limits the growth by assumption. A lack of deposition by the precursor alone, or a window's upper end, is therefore no sign that it's stable. In the other limit, if its carbon can also become graphite with no barrier, which may be too easy, the precursor alone first goes on depositing at 450 °C in rev-vdW-DF2. Only bare C atoms and chains become graphite, so any other fragments can jam the face, and delay that by over 100 K.", "rev-vdW-DF2": 75.0, "r²SCAN+rVV10": 50.0, "optB88-vdW": 50.0, "RPBE": 0.0}, {"member": "NH3 and then H2", "note": "With shared crowding, 225 K. At 275 °C rev-vdW-DF2 favours solid C after NH3, by 1.15 eV an atom. The model keeps such atoms on top, for another dose to remove, so a real film may be less pure, or that solid. As the precursor lands, a ligand already lets go of much of its hold on the metal, so its binding includes that, and its first barriers aren't those of the whole molecule. Whether a search finds such a form is partly chance, and can make similar precursors' binding differ by over 2 eV. The precursor's carbon has no sink in the model's main runs, so any that stays shuts the face, and limits the growth by assumption. A lack of deposition by the precursor alone, or a window's upper end, is therefore no sign that it's stable. In the other limit, if its carbon can also become graphite with no barrier, which may be too easy, the precursor alone first goes on depositing at 450 °C in rev-vdW-DF2. Only bare C atoms and chains become graphite, so any other fragments can jam the face, and delay that by over 100 K. ", "rev-vdW-DF2": 300.0, "r²SCAN+rVV10": 350.0, "optB88-vdW": 225.0, "RPBE": 0.0}, {"member": "O2", "note": "With shared crowding, 0 K. At 225 °C rev-vdW-DF2 favours solid C after Cu(acac)2, by 1.48 eV an atom; and CuO after O2, by 0.36 eV an atom. The model keeps such atoms on top, for another dose to remove, so a real film may be less pure, or that solid. With O2 or O3 alone, all 12 checked published processes of Co, Cu, Ni and W gave oxides, which can't grow in these cycles, so the growth of metallic Cu is probably false. At 275 to 325 °C in rev-vdW-DF2; 300 to 350 °C in r²SCAN+rVV10; 325 to 350 °C in optB88-vdW the deposit rises in step with the precursor's dose, though the precursor alone deposits almost nothing. That run has only the shared steps, and may crowd the precursor's own O, N or Si differently, so either result may be false. As the precursor lands, a ligand already lets go of much of its hold on the metal, so its binding includes that, and its first barriers aren't those of the whole molecule. Whether a search finds such a form is partly chance, and can make similar precursors' binding differ by over 2 eV. The precursor's carbon has no sink in the model's main runs, so any that stays shuts the face, and limits the growth by assumption. A lack of deposition by the precursor alone, or a window's upper end, is therefore no sign that it's stable. In the other limit, if its carbon can also become graphite with no barrier, which may be too easy, the precursor alone first goes on depositing at 450 °C in rev-vdW-DF2. Only bare C atoms and chains become graphite, so any other fragments can jam the face, and delay that by over 100 K. Near or below the simulated amounts of O*, DFT's layers rebuild the face or react, so their saturation is unsure, and a real face may go on reacting.", "rev-vdW-DF2": 175.0, "r²SCAN+rVV10": 150.0, "optB88-vdW": 200.0, "RPBE": 0.0}, {"member": "O2 and then H2", "note": "With shared crowding, 25 K. At 225 °C rev-vdW-DF2 favours solid C after Cu(acac)2, by 1.21 eV an atom; and CuO after O2, by 0.36 eV an atom. The model keeps such atoms on top, for another dose to remove, so a real film may be less pure, or that solid. At 300 to 325 °C in rev-vdW-DF2; 300 to 350 °C in r²SCAN+rVV10; 325 to 350 °C in optB88-vdW the deposit rises in step with the precursor's dose, though the precursor alone deposits almost nothing. That run has only the shared steps, and may crowd the precursor's own O, N or Si differently, so either result may be false. As the precursor lands, a ligand already lets go of much of its hold on the metal, so its binding includes that, and its first barriers aren't those of the whole molecule. Whether a search finds such a form is partly chance, and can make similar precursors' binding differ by over 2 eV. The precursor's carbon has no sink in the model's main runs, so any that stays shuts the face, and limits the growth by assumption. A lack of deposition by the precursor alone, or a window's upper end, is therefore no sign that it's stable. In the other limit, if its carbon can also become graphite with no barrier, which may be too easy, the precursor alone first goes on depositing at 450 °C in rev-vdW-DF2. Only bare C atoms and chains become graphite, so any other fragments can jam the face, and delay that by over 100 K. Near or below the simulated amounts of O*, DFT's layers rebuild the face or react, so their saturation is unsure, and a real face may go on reacting.", "rev-vdW-DF2": 200.0, "r²SCAN+rVV10": 175.0, "optB88-vdW": 225.0, "RPBE": 0.0}, {"member": "O2 and then NH3", "note": "With shared crowding, 50 K. At 250 °C rev-vdW-DF2 favours solid C after Cu(acac)2, by 1.32 eV an atom; and CuO after O2, by 0.36 eV an atom. The model keeps such atoms on top, for another dose to remove, so a real film may be less pure, or that solid. At 275 to 325 °C in rev-vdW-DF2; 300 to 350 °C in r²SCAN+rVV10; 300 to 350 °C in optB88-vdW the deposit rises in step with the precursor's dose, though the precursor alone deposits almost nothing. That run has only the shared steps, and may crowd the precursor's own O, N or Si differently, so either result may be false. As the precursor lands, a ligand already lets go of much of its hold on the metal, so its binding includes that, and its first barriers aren't those of the whole molecule. Whether a search finds such a form is partly chance, and can make similar precursors' binding differ by over 2 eV. The precursor's carbon has no sink in the model's main runs, so any that stays shuts the face, and limits the growth by assumption. A lack of deposition by the precursor alone, or a window's upper end, is therefore no sign that it's stable. In the other limit, if its carbon can also become graphite with no barrier, which may be too easy, the precursor alone first goes on depositing at 450 °C in rev-vdW-DF2. Only bare C atoms and chains become graphite, so any other fragments can jam the face, and delay that by over 100 K. Near or below the simulated amounts of CN*, NH* and O*, DFT's layers rebuild the face or react, so their saturation is unsure, and a real face may go on reacting.", "rev-vdW-DF2": 100.0, "r²SCAN+rVV10": 125.0, "optB88-vdW": 150.0, "RPBE": 0.0}, {"member": "O3", "note": "With shared crowding, 25 K. At 200 °C rev-vdW-DF2 favours solid C after Cu(acac)2, by 1.34 eV an atom; and CuO after O3, by 0.89 eV an atom. The model keeps such atoms on top, for another dose to remove, so a real film may be less pure, or that solid. With O2 or O3 alone, all 12 checked published processes of Co, Cu, Ni and W gave oxides, which can't grow in these cycles, so the growth of metallic Cu is probably false. At 275 to 325 °C in rev-vdW-DF2; 300 to 350 °C in r²SCAN+rVV10; 325 to 350 °C in optB88-vdW the deposit rises in step with the precursor's dose, though the precursor alone deposits almost nothing. That run has only the shared steps, and may crowd the precursor's own O, N or Si differently, so either result may be false. As the precursor lands, a ligand already lets go of much of its hold on the metal, so its binding includes that, and its first barriers aren't those of the whole molecule. Whether a search finds such a form is partly chance, and can make similar precursors' binding differ by over 2 eV. The precursor's carbon has no sink in the model's main runs, so any that stays shuts the face, and limits the growth by assumption. A lack of deposition by the precursor alone, or a window's upper end, is therefore no sign that it's stable. In the other limit, if its carbon can also become graphite with no barrier, which may be too easy, the precursor alone first goes on depositing at 450 °C in rev-vdW-DF2. Only bare C atoms and chains become graphite, so any other fragments can jam the face, and delay that by over 100 K. CuO leaves as fast as its vapour pressure in the model allows at 600 to 650 °C in RPBE. That rate is an upper bound, and the pressure can be several powers of ten off, so any etching, onset or end of growth there is unsure. Near or below the simulated amounts of O*, DFT's layers rebuild the face or react, so their saturation is unsure, and a real face may go on reacting.", "rev-vdW-DF2": 200.0, "r²SCAN+rVV10": 175.0, "optB88-vdW": 275.0, "RPBE": 0.0}, {"member": "O3 and then H2", "note": "With shared crowding, 75 K. At 200 °C rev-vdW-DF2 favours solid CuO after O3, by 0.89 eV an atom. The model keeps such atoms on top, for another dose to remove, so a real film may be less pure, or that solid. At 300 to 325 °C in rev-vdW-DF2; 300 to 350 °C in r²SCAN+rVV10; 325 to 350 °C in optB88-vdW the deposit rises in step with the precursor's dose, though the precursor alone deposits almost nothing. That run has only the shared steps, and may crowd the precursor's own O, N or Si differently, so either result may be false. As the precursor lands, a ligand already lets go of much of its hold on the metal, so its binding includes that, and its first barriers aren't those of the whole molecule. Whether a search finds such a form is partly chance, and can make similar precursors' binding differ by over 2 eV. The precursor's carbon has no sink in the model's main runs, so any that stays shuts the face, and limits the growth by assumption. A lack of deposition by the precursor alone, or a window's upper end, is therefore no sign that it's stable. In the other limit, if its carbon can also become graphite with no barrier, which may be too easy, the precursor alone first goes on depositing at 450 °C in rev-vdW-DF2. Only bare C atoms and chains become graphite, so any other fragments can jam the face, and delay that by over 100 K. CuO leaves as fast as its vapour pressure in the model allows at 600 to 650 °C in RPBE. That rate is an upper bound, and the pressure can be several powers of ten off, so any etching, onset or end of growth there is unsure. Near or below the simulated amounts of O*, DFT's layers rebuild the face or react, so their saturation is unsure, and a real face may go on reacting.", "rev-vdW-DF2": 225.0, "r²SCAN+rVV10": 225.0, "optB88-vdW": 275.0, "RPBE": 0.0}, {"member": "Si2H6", "note": "As the precursor lands, a ligand already lets go of much of its hold on the metal, so its binding includes that, and its first barriers aren't those of the whole molecule. Whether a search finds such a form is partly chance, and can make similar precursors' binding differ by over 2 eV. The precursor's carbon has no sink in the model's main runs, so any that stays shuts the face, and limits the growth by assumption. A lack of deposition by the precursor alone, or a window's upper end, is therefore no sign that it's stable. In the other limit, if its carbon can also become graphite with no barrier, which may be too easy, the precursor alone first goes on depositing at 450 °C in rev-vdW-DF2. Only bare C atoms and chains become graphite, so any other fragments can jam the face, and delay that by over 100 K.", "rev-vdW-DF2": 0.0, "r²SCAN+rVV10": 0.0, "optB88-vdW": 0.0, "RPBE": 0.0}, {"member": "SiH(CH3)3", "note": "With shared crowding, 0 K. As the precursor lands, a ligand already lets go of much of its hold on the metal, so its binding includes that, and its first barriers aren't those of the whole molecule. Whether a search finds such a form is partly chance, and can make similar precursors' binding differ by over 2 eV. The precursor's carbon has no sink in the model's main runs, so any that stays shuts the face, and limits the growth by assumption. A lack of deposition by the precursor alone, or a window's upper end, is therefore no sign that it's stable. In the other limit, if its carbon can also become graphite with no barrier, which may be too easy, the precursor alone first goes on depositing at 450 °C in rev-vdW-DF2. Only bare C atoms and chains become graphite, so any other fragments can jam the face, and delay that by over 100 K. ", "rev-vdW-DF2": 75.0, "r²SCAN+rVV10": 0.0, "optB88-vdW": 150.0, "RPBE": 0.0}, {"member": "SiH4", "note": "As the precursor lands, a ligand already lets go of much of its hold on the metal, so its binding includes that, and its first barriers aren't those of the whole molecule. Whether a search finds such a form is partly chance, and can make similar precursors' binding differ by over 2 eV. The precursor's carbon has no sink in the model's main runs, so any that stays shuts the face, and limits the growth by assumption. A lack of deposition by the precursor alone, or a window's upper end, is therefore no sign that it's stable. In the other limit, if its carbon can also become graphite with no barrier, which may be too easy, the precursor alone first goes on depositing at 450 °C in rev-vdW-DF2. Only bare C atoms and chains become graphite, so any other fragments can jam the face, and delay that by over 100 K.", "rev-vdW-DF2": 0.0, "r²SCAN+rVV10": 0.0, "optB88-vdW": 0.0, "RPBE": 0.0}, {"member": "Zn(C2H5)2", "note": "With shared crowding, 275 K. At 200 °C rev-vdW-DF2 favours solid ZnO after Cu(acac)2, by 0.36 eV an atom; and Cu5Zn8 after Zn(C2H5)2, by 0.05 eV an atom. The model keeps such atoms on top, for another dose to remove, so a real film may be less pure, or that solid. As the precursor lands, a ligand already lets go of much of its hold on the metal, so its binding includes that, and its first barriers aren't those of the whole molecule. Whether a search finds such a form is partly chance, and can make similar precursors' binding differ by over 2 eV. The precursor's carbon has no sink in the model's main runs, so any that stays shuts the face, and limits the growth by assumption. A lack of deposition by the precursor alone, or a window's upper end, is therefore no sign that it's stable. In the other limit, if its carbon can also become graphite with no barrier, which may be too easy, the precursor alone first goes on depositing at 450 °C in rev-vdW-DF2. Only bare C atoms and chains become graphite, so any other fragments can jam the face, and delay that by over 100 K. Zn leaves as fast as its vapour pressure in the model allows at 100 °C in rev-vdW-DF2; 200 to 650 °C in r²SCAN+rVV10. That rate is an upper bound, and the pressure can be several powers of ten off, so any etching, onset or end of growth there is unsure. At 300 °C in r²SCAN+rVV10 the cycles don't settle, but swing, and their mean is given. Such swings need the model's uniform layer, and may not be real.", "rev-vdW-DF2": 225.0, "r²SCAN+rVV10": 0.0, "optB88-vdW": 225.0, "RPBE": 0.0}, {"member": "chd", "note": "With shared crowding, 300 K. As the precursor lands, a ligand already lets go of much of its hold on the metal, so its binding includes that, and its first barriers aren't those of the whole molecule. Whether a search finds such a form is partly chance, and can make similar precursors' binding differ by over 2 eV. The precursor's carbon has no sink in the model's main runs, so any that stays shuts the face, and limits the growth by assumption. A lack of deposition by the precursor alone, or a window's upper end, is therefore no sign that it's stable. In the other limit, if its carbon can also become graphite with no barrier, which may be too easy, the precursor alone first goes on depositing at 450 °C in rev-vdW-DF2. Only bare C atoms and chains become graphite, so any other fragments can jam the face, and delay that by over 100 K. ", "rev-vdW-DF2": 275.0, "r²SCAN+rVV10": 275.0, "optB88-vdW": 175.0, "RPBE": 0.0}]}]}